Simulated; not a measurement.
{"reaction": "RuF5 + Si2H6 → RuHF4 + SiH3SiH2F", "what": "Exchange of ligands in the gas: F on Ru changes places with H on the Si of Si2H6.", "about": "One reaction of two uncharged molecules in the gas. The first is a precursor for atomic layer or chemical vapour deposition, a fragment of one or the product of its earlier exchanges, and the other a co-reactant, etchant, by-product or radical that it may meet. Such reactions run where doses overlap, and are only analogues of those on a surface. The reaction was listed by rule, so the same pair may react faster in another way, and its molecules may never have been made. Each is taken as a monomer, though some, such as BH3 and many of Al's, dimerise. Formulas show which atoms are joined, and no multiple bonds.", "method": {"program": "PySCF 2.15.1, in Gaussian basis sets with density fitting. Elements beyond Kr have scalar-relativistic core potentials, and lighter ones no relativity.", "search": "The learned potential OrbMol-v2 searched each molecule's shapes, conformers and spins. It sought the path from random guesses with the bonds half made, and by drawing the free molecules together, and followed each saddle down on both sides. Isomers of one complex are taken to interconvert freely.", "structures": "The lowest few forms of each molecule and the lowest path's saddles were relaxed in ωB97X-D3(BJ), in def2-TZVP with def2-SVP on C and H. So were that path's intermediates, and the reactants' complex and the deepest one where the potential binds them by over 34 kJ/mol, in one whole spin. That functional also gave the harmonic vibrations (by finite differences), the dipoles, the Mayer bond orders and the Hirshfeld charges, whose free atoms are spherical, spin-restricted Hartree–Fock ones.", "energies": "Single points on those structures in def2-TZVPD, with no counterpoise correction. ωB97M-V is the main method, and each molecule has the spin that is lowest in it. Open shells are unrestricted, and so is a singlet saddle, pair's complex or molecule with a partly filled d shell, where ωB97X-D3(BJ) finds that lower. Those states were tested for stability only in that functional, from which the others start. The d⁰ molecules of Cr, Ru and Os were tested too, unless a doubt says otherwise, but are taken as open shells only where all four functionals prefer that by 8 kJ/mol or more, since exact exchange favours it. Other singlet molecules are restricted and untested. r²SCAN has no exact exchange, and usually puts barriers too low. Spin–orbit coupling is left out, but for the levels of free O, OH and halogen atoms, which are from separate first-order PBE0 runs in our DFT code.", "CCSD(T)": "On restricted Hartree–Fock orbitals with a frozen core, in def2-TZVPP, plus MP2's change on going to def2-QZVPP. It isn't extrapolated to a complete basis. Transition metals' outer s and p shells, and the d shells of Ga to Br and In to I, are correlated in these valence bases with no counterpoise correction, which overbinds their saddles and complexes (by up to 26 kJ/mol, or 39%, in a few tests in MP2).", "thermal_terms": "Ideal gases at 1 bar, of rigid rotors with unscaled harmonic vibrations, each in one conformer. The entropy of modes under about 100 cm⁻¹ is damped by Grimme's formula. All the methods share these terms.", "rates": "Transition-state theory from the free reactants over each saddle, with Eckart's tunnelling. That is in series with their meeting, as hard spheres 5 Å across, and with the products' parting, by detailed balance with such a meeting (or for a single product, with its falling apart at kT/h). They're forward rates, in the limit of high pressure, with any complex in a steady state. An error of 10 kJ/mol changes one eightfold at 300 °C. The shared entropies' error can be tenfold too, and isn't in the spread."}, "known_errors": ["Against measurements on small molecules, ωB97M-V missed three of our five marks. Its reaction enthalpies are off by 7 kJ/mol on average (8%) in 27 cases with no transition metal, which passed, and by 20 (24%) in 14 with one, which missed. Its 16 rates of abstraction are off threefold on average, which passed. Its 12 other rates are off twentyfold, and their changes between like cases by 106%, which missed. The worst are its only two of transition metals: Ti(NMe2)4 with NH3 is ten million times too slow, for no known reason, and Fe(CO)4 with H2, which changes spin, 20,000 times too fast. Its 20 activation energies are off by 7 kJ/mol (42%), which missed. In that order CCSD(T), which lacks that Ti case, is off by 6%, 16%, elevenfold, eightfold and 21%. Four more cases have no calculated rate. Nearly all the rates are of silanes and germanes, and none is of Mo, W, Ru, Rh or Ir, nor of an exchange between centres, a silylation, an addition to an oxo or a transfer of O.", "In 47 random cases with a rate, most of them small, a separate search from other random starts gave one over ten times higher in 1 (2%), by 300,000 times, and over ten times lower in 2.", "DFT refines only the potential's lowest saddle for a stage, unless that fails. "], "molecules": {"RuF5": {"spin": "quartet", "reacting_bonds": ["Ru–F 1.83 Å, order 0.89"], "charges_e": ["Ru +1.02"], "dipole_D": 0.68, "symmetry_number": 4}, "Si2H6": {"spin": "singlet", "reacting_bonds": ["Si–H 1.49 Å, order 0.95"], "charges_e": ["Si +0.20"], "dipole_D": 0.0, "symmetry_number": 6}, "RuHF4": {"spin": "quartet", "reacting_bonds": ["Ru–H 1.55 Å, order 0.93"], "charges_e": ["Ru +0.88"], "dipole_D": 0.58, "symmetry_number": 4}, "SiH3SiH2F": {"spin": "singlet", "reacting_bonds": ["Si–F 1.61 Å, order 1.06"], "charges_e": ["Si +0.33"], "dipole_D": 1.31, "symmetry_number": 1}}, "reaction_enthalpy_at_298_K_kJ_mol": {"ωB97M-V": -211.0, "PW6B95-D3(BJ)": -202.2, "PBE0-D3(BJ)": -196.3, "r²SCAN-D4": -176.9, "CCSD(T)": -217.2, "range": "40.3 kJ/mol, 20% of their mean size", "signs": "agree"}, "of_which_zero_point_kJ_mol": 1.7, "reaction_entropy_at_298_K_J_mol_K": 18.8, "ωB97M-V_reaction_free_energy_at_1_bar_kJ_mol": {"100 °C": -217.8, "200 °C": -219.3, "300 °C": -220.7, "400 °C": -222.1}, "paths": [{"whole_spin": "quartet", "tries": 216, "path": "The lowest found. A lower one may exist.", "stages": [{"saddle_between": "the reactants' complex and the products' complex, by descents in DFT", "imaginary_mode_cm-1": "265i", "enthalpy_over_the_free_reactants_at_298_K_kJ_mol": {"ωB97M-V": -61.0, "PW6B95-D3(BJ)": -60.9, "PBE0-D3(BJ)": -57.1, "r²SCAN-D4": -59.1, "range": "3.9 kJ/mol, 7% of their mean size", "signs": "agree"}, "of_which_zero_point_kJ_mol": 6.7, "entropy_at_298_K_J_mol_K": -161.4, "parting": ["Ru–F 1.95 Å, order 0.49", "Si–H 1.74 Å, order 0.37"], "forming": ["Ru–H 1.70 Å, order 0.55", "Si–F 2.02 Å, order 0.40"], "other_bonds_between_the_two": ["Ru–Si 2.89 Å, order 0.22"], "charge_on_the_first_reactants_atoms_e": -0.16, "spin_on_them": 3.0, "structure_Å": "Ru 0.00 0.00 0.00; F -0.64 -1.71 0.20; F 1.23 -0.15 1.51; F -1.23 0.71 1.18; F -1.02 0.48 -1.42; F 1.38 -0.52 -1.09; Si 0.64 2.38 3.24; H -0.55 3.14 2.80; H 0.27 1.19 4.04; H 1.54 3.27 4.01; Si 1.85 1.77 1.35; H 3.19 1.15 1.38; H 2.03 3.00 0.51; H 0.75 1.52 0.02"}], "lowest_complexes_found": [{"what": "the products' complex", "enthalpy_over_the_free_reactants_at_298_K_kJ_mol": {"ωB97M-V": -231.3, "PW6B95-D3(BJ)": -221.8, "PBE0-D3(BJ)": -215.4, "r²SCAN-D4": -192.7, "range": "38.6 kJ/mol, 18% of their mean size", "signs": "agree"}, "entropy_at_298_K_J_mol_K": -123.0, "parting": ["Ru–F 3.25 Å, order 0.02", "Si–H 3.11 Å, order 0.00"], "forming": ["Ru–H 1.55 Å, order 0.87", "Si–F 1.64 Å, order 0.93"], "charge_on_the_first_reactants_atoms_e": -0.25, "spin_on_them": 3.02}, {"what": "the reactants' complex", "enthalpy_over_the_free_reactants_at_298_K_kJ_mol": {"ωB97M-V": -82.1, "PW6B95-D3(BJ)": -84.1, "PBE0-D3(BJ)": -80.6, "r²SCAN-D4": -85.6, "range": "5.0 kJ/mol, 6% of their mean size", "signs": "agree"}, "entropy_at_298_K_J_mol_K": -151.6, "parting": ["Ru–F 1.85 Å, order 0.81", "Si–H 1.56 Å, order 0.55"], "forming": ["Ru–H 1.81 Å, order 0.38", "Si–F 2.85 Å, order 0.03"], "other_bonds_between_the_two": ["Ru–Si 3.03 Å, order 0.23"], "charge_on_the_first_reactants_atoms_e": -0.19, "spin_on_them": 3.01}]}], "rates": {"°C": [100, 200, 300, 400], "log10_rate_constant_cm3_per_molecule_and_s": {"ωB97M-V": [-9.5, -9.5, -9.6, -10.0], "PW6B95-D3(BJ)": [-9.5, -9.5, -9.6, -10.0], "PBE0-D3(BJ)": [-9.5, -9.5, -9.8, -10.2], "r²SCAN-D4": [-9.5, -9.5, -9.7, -10.1], "range": [0.0, 0.0, 0.2, 0.2]}, "ωB97M-V_log10_chance_per_collision": [0.0, 0.0, -0.2, -0.6], "ωB97M-V_limited_at_300_°C_by": "the reactants' meeting, so this is only a ceiling, and the need to line up can make the real rate far lower", "ωB97M-V_tunnelling_factor_at_the_highest_saddle": [1.0, 1.0, 1.0, 1.0]}, "doubts": ["Some of these results are doubtful; see the notes after them."], "notes_on_the_results": {"doubts": ["Its highest saddle lies below the free reactants in electronic energy, where transition-state theory overstates the rate. No barrier was sought on the way into the complex before it."]}, "run_times": ["search over shapes, conformers and spins, with the learned potential OrbMol-v2, 4 runs (6 to 8 atoms): 16 to 32 s each on 4 vCPUs (AMD EPYC, Intel Xeon).", "ωB97X-D3(BJ) relaxations and vibrations, and single points in four functionals, in PySCF, 2 runs (6 atoms): 1,166 to 4,537 s each on 16 vCPUs (AMD EPYC).", "ωB97X-D3(BJ) relaxations and vibrations, and single points in four functionals, in PySCF, 2 runs (8 atoms): 60 to 95 s each on 4 vCPUs (AMD EPYC).", "search for a reaction's path, with the learned potential OrbMol-v2, 2 runs (14 atoms): 312 to 675 s each on 16 vCPUs (AMD EPYC).", "ωB97X-D3(BJ) saddle search and vibrations, and single points in four functionals, in PySCF (14 atoms): 3,365 s on 16 vCPUs (AMD EPYC).", "ωB97X-D3(BJ) relaxation of a complex, its vibrations, and single points in four functionals, in PySCF, 2 runs (14 atoms): 1,173 to 1,336 s each on 16 vCPUs (AMD EPYC, Intel Xeon).", "CCSD(T) in a triple-zeta basis, and MP2 in that and a quadruple-zeta one, in PySCF, 2 runs (6 atoms): 1,188 to 1,750 s each on 16 vCPUs (AMD EPYC, Intel Xeon).", "CCSD(T) in a triple-zeta basis, and MP2 in that and a quadruple-zeta one, in PySCF, 2 runs (8 atoms): 59 to 89 s each on 4 vCPUs (AMD EPYC)."]}